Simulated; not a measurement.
{"formula": "Ba2BN2H", "space_group": "Pnma", "property": "Bader charges", "method": {"name": "r²SCAN, with Bader's analysis of the density", "program": "our DFT code", "known_error": "In our tests on over 100 crystals, our DFT code's and VASP's mean charges of an element differed by 0.01 e in the median, and by about 0.3 e at most, in perchlorates, where our DFT code's match a calculation with all the electrons."}, "notes": ["Sites are numbered by element in the order of the structure's list, and are given only where an element's atoms differ by 0.05 e or more.", "A Bader charge is not an oxidation state: in a salt it's usually smaller, and in an alloy it also counts how the atoms share the space.", "Our own script averages the atoms' charges, and gives any maximum of the density on a bond between two like atoms of a non-metal or metalloid to those atoms.", "The remaining notes are on the crystal's structure and ground state.", "The gap in r²SCAN is typically 20 to 30% too narrow, by our tests."], "structure": {"cell": {"a": 10.664, "b": 4.197, "c": 10.515}, "sites": [["Ba", "4c", 0.0308, 0.25, 0.1647], ["Ba", "4c", 0.1798, 0.25, 0.5104], ["B", "4c", 0.2198, 0.25, 0.8273], ["N", "4c", 0.1394, 0.25, 0.9263], ["N", "4c", 0.3094, 0.25, 0.7385], ["H", "4c", 0.4494, 0.25, 0.0934]], "relaxed_in": "r²SCAN", "starting_structure": "a guess, made by putting other elements into another crystal's structure, and relaxing or resizing it with learned potentials"}, "values": {"mean_charges_e": {"Ba": 1.49, "B": 2.06, "N": -2.15, "H": -0.73}, "charges_of_unlike_sites_e": {"Ba1": 1.52, "Ba2": 1.47}, "mean_basin_volumes_Å3": {"Ba": 26.8, "B": 3.9, "N": 22.8, "H": 14.6}}, "ground_state": {"method": "r²SCAN", "program": "our DFT code", "energy_above_hull_meV_per_atom": 0, "magnetic_order": "none"}, "run_times": {"this_property": ["Our DFT code, r²SCAN single point with Bader charges (24 atoms, 84 k-points): 11 s on 16 vCPUs (Intel Xeon)."]}}